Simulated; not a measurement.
{"material": "Fm-3m Rb₂PbCl₆(111) on P6₃/mmc MoTe₂(0001)", "family": "junctions of semiconductors and insulators", "design": {"substrate": "MoTe2", "film": "Rb2PbCl6", "fit": 1}, "method": "One abrupt interface between two stoichiometric slabs in vacuum, at 0 K, with the film strained to the substrate. Indices are on the axes of each space group's standard setting. Each crystal was relaxed beforehand in r²SCAN+rVV10 in VASP. The learned potential PET-MAD ranked its faces and endings, and with D3 chose the arrangement, and but for magnetic metals and some other magnets set the film's thinning and inner displacements and each slab's far face, which DFT holds as they are. r²SCAN+rVV10 in our DFT code (PAW, 480 eV, dipole correction) relaxed up to 6 Å on each side of the interface, and the same atoms of each slab alone, for up to three pairs of endings. The values are those of the pair with the highest work of separation less the cost of its two cuts, which is the potential's less what the bare slabs gain in DFT. Band edges are those of the unstrained bulk crystals in HSE06, plus any spin–orbit shift from r²SCAN in VASP, lined up by the atoms' potentials in each slab's middle, and followed to the interface along any field there.", "check_against_measurements": {"summary": "The valence offsets were compared with published measurements on 103 pairs, whatever face was measured, and the conduction offsets on 40, many of them derived from measured gaps. They were 0.91 and 0.93 eV off (root mean square). Half of the valence offsets were within 0.38 eV, but 19 missed by over 1 eV, and the worst by 3.9 eV. Sorted afterwards, those with a face that is said to be made neutral by a partly filled plane, or with a warning of a field, did no better than predicting no change, and those with a gap of over 6 eV were about 1.2 eV off. The work and the dipole are unchecked. About a fifth of the library was added after this comparison: most of its magnets, ordered alloys and semimetals, every crystal of over 24 atoms, and those with Pr, Nd or a noble gas.", "properties": {"valence offset": {"bar": "missed, with a mean error in a change of 0.92 eV, against a bar of 0.35 and 1.76 for predicting no change", "least_change_taken_as_resolved": "0.95 eV"}, "conduction offset": {"bar": "missed, with a mean error in a change of 0.70 eV, against a bar of 0.35 and 1.42 for predicting no change", "least_change_taken_as_resolved": "0.95 eV"}}}, "known_limit": "Our DFT code often warns that a k-mesh, which is shifted off Γ, lacks the crystal's symmetry. For 107 bulk crystals with that warning, the HSE06 gaps were within 0.1 eV of VASP's. Its effect on the slabs is untested.", "warnings": ["Nothing tests how far the two crystals would react in time, or whether this interface could be grown. Other faces, endings or oxygen contents can give very different values."], "caution": "Some of these results are doubtful; see the notes after them.", "substrate": {"formula": "MoTe2", "space_group": "P6_3/mmc", "lattice_lengths_A": [3.546, 3.546, 14.239], "face": "(0001)", "cells_in_the_ending": 1, "outer_planes_before_relaxing": "Te, Mo at 1.8 Å", "on_the_relaxed_bare_face": "each element's outermost atom lies at a depth of 0.0 Å for Te and 1.8 Å for Mo", "hse06_gap_eV": 1.21, "r2scan_rvv10_gap_without_spin_orbit_coupling_eV": 0.9, "spin_orbit_coupling_included": true, "bare_ionisation_energy_eV": 5.14, "bare_electron_affinity_eV": 3.93}, "film": {"formula": "Rb2PbCl6", "space_group": "Fm-3m", "lattice_lengths_A": [10.141, 10.141, 10.141], "face": "(111)", "cells_in_the_ending": 1, "outer_planes_before_relaxing": "RbCl₃, Pb at 1.5 Å, RbCl₃ at 2.9 Å", "on_the_relaxed_bare_face": "each element's outermost atom lies at a depth of 0.0 Å for Cl, 0.2 Å for Rb and 1.4 Å for Pb", "note": "The lattice lengths are the unstrained crystal's, and the bare levels the strained film's.", "hse06_gap_eV": 2.28, "r2scan_rvv10_gap_without_spin_orbit_coupling_eV": 1.46, "spin_orbit_coupling_included": true, "bare_ionisation_energy_eV": 7.82, "bare_electron_affinity_eV": 5.54}, "fit": "1 cell of Rb₂PbCl₆(111) on 4 of MoTe₂(0001), with [1-10] along [11-20], in 43.6 Å² and 84 atoms; the film is strained by −1.1% and −1.1% in the plane and +0.9% along its normal", "values": {"valence_offset_eV": -1.89, "conduction_offset_eV": -0.82, "work_of_separation_J_per_m2": 0.29, "shortest_distance_across_A": 3.76, "interface_dipole_eV": 0.79, "alignment": "staggered (type II), with the lower conduction edge in Rb₂PbCl₆ and the higher valence edge in MoTe₂"}, "standard_errors": {"valence_offset_eV": 0.2, "conduction_offset_eV": 0.2, "interface_dipole_eV": 0.2}, "definitions": {"valence_offset_eV": "The film's valence edge less the substrate's.", "conduction_offset_eV": "The film's conduction edge less the substrate's.", "work_of_separation_J_per_m2": "The energy to part the interface into two relaxed slabs, with the film still strained.", "shortest_distance_across_A": "The shortest distance between an atom of the substrate and one of the film.", "interface_dipole_eV": "How far joining raises the film's levels against the substrate's, from where a common vacuum level puts them.", "standard_errors": "Rough allowances for tied endings, a field in a slab, charge in r²SCAN's bands or a semimetal's gap on the k-mesh. They aren't statistical, and leave out the method's own error."}, "search": ["the learned potential PET-MAD, with D3's dispersion, relaxed 32 placings, and has a work of separation of 0.38 J/m² for this one", "MoTe₂ ends, before relaxing and in one cell of its face, in Te, Mo at 1.8 Å", "Rb₂PbCl₆ ends, before relaxing and in one cell of its face, in RbCl₃, Pb at 1.5 Å, RbCl₃ at 2.9 Å"], "other_endings": [], "bonding": "shortest distance across 3.76 Å (Cl–Te, the film's atom first); contacts within 1.17 times their covalent radii and 0.7 Å of both atoms' shortest: Rb–Te 6.9 per nm² at 4.06–4.07 Å", "structure": {"cell_A": [[7.092, 0.0, 0.0], [-3.546, 6.142, 0.0], [0.0, 0.0, 64.0]], "symbols": "Te Mo Te Te Mo Te Te Mo Te Te Mo Te Te Mo Te Te Mo Te Te Mo Te Te Mo Te Te Mo Te Te Mo Te Te Mo Te Te Mo Te Te Mo Te Te Mo Te Te Mo Te Te Mo Te Rb Cl Cl Cl Pb Cl Cl Cl Rb Rb Cl Cl Cl Pb Cl Cl Cl Rb Rb Cl Cl Cl Pb Cl Cl Cl Rb Rb Cl Cl Cl Pb Cl Cl Cl Rb", "substrate_atoms": 48, "positions_from_the_learned_potential_A": [[1.77, 1.02, 7.64], [-0.01, 2.05, 9.43], [1.77, 1.02, 11.22], [0.0, 2.05, 14.7], [1.77, 1.02, 16.5], [0.0, 2.05, 18.29], [1.77, 1.02, 21.82], [0.0, 2.05, 23.62], [1.77, 1.02, 25.41], [0.0, 2.05, 28.89], [1.78, 1.02, 30.68], [0.01, 2.05, 32.47], [-0.0, 4.09, 7.64], [-1.78, 5.12, 9.43], [-0.01, 4.09, 11.22], [-1.77, 5.12, 14.7], [0.0, 4.09, 16.5], [-1.77, 5.12, 18.29], [0.0, 4.09, 21.82], [-1.77, 5.12, 23.62], [0.0, 4.09, 25.41], [-1.77, 5.12, 28.88], [0.0, 4.09, 30.68], [-1.77, 5.12, 32.47], [5.31, 1.02, 7.64], [3.54, 2.05, 9.43], [5.31, 1.02, 11.22], [3.55, 2.05, 14.7], [5.32, 1.02, 16.5], [3.55, 2.05, 18.29], [5.32, 1.02, 21.82], [3.55, 2.05, 23.62], [5.32, 1.02, 25.41], [3.55, 2.04, 28.89], [5.32, 1.02, 30.69], [3.55, 2.05, 32.47], [3.54, 4.09, 7.64], [1.77, 5.12, 9.43], [3.54, 4.09, 11.22], [1.77, 5.12, 14.7], [3.55, 4.09, 16.5], [1.77, 5.12, 18.29], [3.55, 4.09, 21.82], [1.77, 5.12, 23.62], [3.55, 4.09, 25.41], [1.78, 5.12, 28.89], [3.55, 4.09, 30.68], [1.78, 5.11, 32.47], [-1.78, 5.12, 56.11], [0.03, 2.07, 56.35], [3.5, 2.08, 56.34], [1.75, 5.08, 56.36], [5.31, 1.02, 54.93], [3.54, 0.0, 53.41], [3.53, 6.13, 53.41], [5.32, 3.06, 53.4], [1.76, 3.07, 53.35], [5.31, 1.02, 50.45], [3.55, 4.1, 50.43], [-0.02, 4.1, 50.42], [1.76, 1.01, 50.43], [1.76, 3.07, 48.96], [-0.02, 2.04, 47.49], [3.55, 2.03, 47.49], [1.77, 5.13, 47.49], [-1.78, 5.11, 47.47], [1.76, 3.07, 44.54], [3.55, 0.0, 44.52], [7.07, 0.01, 44.52], [5.31, 3.06, 44.52], [-1.78, 5.11, 43.05], [3.52, 4.09, 41.58], [0.0, 4.08, 41.58], [1.77, 1.04, 41.58], [5.31, 1.02, 41.56], [-1.79, 5.12, 38.75], [0.01, 2.07, 38.58], [3.52, 2.07, 38.58], [1.76, 5.12, 38.59], [5.32, 1.04, 37.09], [-0.05, 6.12, 35.59], [-3.5, 6.12, 35.61], [-1.77, 3.13, 35.59], [1.77, 3.09, 35.96]], "relaxed_positions_A": [[1.77, 1.02, 7.64], [-0.01, 2.05, 9.43], [1.77, 1.02, 11.22], [0.0, 2.05, 14.7], [1.77, 1.02, 16.5], [0.0, 2.05, 18.29], [1.77, 1.02, 21.82], [0.0, 2.05, 23.62], [1.77, 1.02, 25.41], [-0.0, 2.04, 28.88], [1.78, 1.02, 30.66], [0.01, 2.05, 32.46], [-0.0, 4.09, 7.64], [-1.78, 5.12, 9.43], [-0.01, 4.09, 11.22], [-1.77, 5.12, 14.7], [0.0, 4.09, 16.5], [-1.77, 5.12, 18.29], [0.0, 4.09, 21.82], [-1.77, 5.12, 23.62], [0.0, 4.09, 25.41], [-1.77, 5.12, 28.87], [-0.0, 4.1, 30.66], [-1.77, 5.12, 32.46], [5.31, 1.02, 7.64], [3.54, 2.05, 9.43], [5.31, 1.02, 11.22], [3.55, 2.05, 14.7], [5.32, 1.02, 16.5], [3.55, 2.05, 18.29], [5.32, 1.02, 21.82], [3.55, 2.05, 23.62], [5.32, 1.02, 25.41], [3.55, 2.04, 28.88], [5.32, 1.02, 30.68], [3.54, 2.05, 32.46], [3.54, 4.09, 7.64], [1.77, 5.12, 9.43], [3.54, 4.09, 11.22], [1.77, 5.12, 14.7], [3.55, 4.09, 16.5], [1.77, 5.12, 18.29], [3.55, 4.09, 21.82], [1.77, 5.12, 23.62], [3.55, 4.09, 25.41], [1.78, 5.12, 28.88], [3.55, 4.1, 30.66], [1.78, 5.11, 32.46], [-1.78, 5.12, 56.09], [0.03, 2.07, 56.33], [3.51, 2.08, 56.33], [1.75, 5.09, 56.34], [5.32, 1.03, 54.91], [3.54, 0.01, 53.39], [3.53, 6.14, 53.39], [5.32, 3.07, 53.39], [1.77, 3.07, 53.33], [5.31, 1.03, 50.43], [3.55, 4.1, 50.41], [-0.02, 4.11, 50.41], [1.77, 1.02, 50.41], [1.77, 3.07, 48.94], [-0.02, 2.05, 47.47], [3.55, 2.04, 47.47], [1.77, 5.14, 47.47], [-1.78, 5.12, 47.45], [1.77, 3.08, 44.52], [3.55, 0.01, 44.5], [7.07, 0.01, 44.5], [5.31, 3.06, 44.5], [-1.78, 5.12, 43.03], [3.53, 4.09, 41.57], [0.0, 4.09, 41.57], [1.77, 1.04, 41.57], [5.31, 1.03, 41.55], [-1.78, 5.12, 38.71], [0.0, 2.06, 38.61], [3.53, 2.06, 38.61], [1.77, 5.12, 38.61], [5.32, 1.03, 37.1], [-0.05, 6.12, 35.65], [-3.5, 6.12, 35.66], [-1.77, 3.13, 35.65], [1.77, 3.08, 35.97]], "largest_force_eV_per_A": 0.023}, "notes_on_the_results": {"warnings": ["In r²SCAN's narrower gaps the two crystals' bands overlap, so charge that passes between them may make the offsets too small."]}, "run_times": ["structure search with the learned potential PET-MAD and D3 (84 atoms): 110 s on 16 vCPUs (AMD EPYC).", "r²SCAN+rVV10 potentials and edges of a bulk crystal in our DFT code, 2 runs (6 to 9 atoms): 4 to 5 s each on 16 vCPUs (AMD EPYC).", "HSE06 band edges of a bulk crystal in our DFT code, 2 runs (6 to 9 atoms): 6 to 31 s each on 16 vCPUs (AMD EPYC, Intel Xeon).", "r²SCAN+rVV10 relaxation of a slab in our DFT code, 3 runs (36 to 84 atoms): 57 to 303 s each on 16 vCPUs (AMD EPYC).", "r²SCAN+rVV10 single point of a slab in our DFT code, 3 runs (36 to 84 atoms): 30 to 166 s each on 16 vCPUs (AMD EPYC, Intel Xeon)."]}